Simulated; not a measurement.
{"formula": "Ir3PdSi4", "space_group": "Pm", "property": "orbital make-up of the electronic states", "method": {"name": "r²SCAN, with Löwdin's projections of the states", "program": "our DFT code", "known_error": "In our tests on 61 crystals, our DFT code and VASP agreed within 0.05 eV on a centre and 1 point on a share nine times in ten, but another choice of orbitals often changes a share by 10 to 60% of itself, and typically moves a centre by 0.1 eV, or by 0.3 for an early metal's d and 0.7 for a metal's p."}, "notes": ["Our DFT code projects the states on free atoms' orbitals, made orthogonal by Löwdin's method, and our own script averages over energy, so counts and shares are approximate.", "A shell's centre is the mean energy of the middle 80% of its filled states, over all its element's atoms, and its marks are the means around their 10% and 90% points. Its count includes its share of the bonds, so a formally empty shell has one too.", "Energies are from the Fermi level, and states are counted down to −12 eV, or −17 for Si 3p. A shell may have gaps between its marks, so its centre is a mean and needn't be a level. Weight in a distant band can pull a mark far out, and the centre too.", "Densities of states are of both spins, and are converged to about 5%, except beside narrow peaks and in dips. Those at the Fermi level are averaged over about 0.1 eV, so beside a steep edge they take in its tail.", "The rest of the states lies in shells that aren't named, such as most elements' outer s, or in no orbital, as between the atoms. Most metals' empty p shells aren't projected on, so their neighbours' counts and shares take in part of that weight.", "These states are calculated without spin–orbit coupling, which would split Ir 5d."], "structure": {"cell": {"a": 5.488, "b": 3.397, "c": 6.167, "beta": 90.53}, "sites": [["Ir", "1a", 0, 0, 0], ["Ir", "1a", 0.5007, 0, 0.0904], ["Ir", "1b", 0.5028, 0.5, 0.4957], ["Pd", "1b", 0.0029, 0.5, 0.5939], ["Si", "1a", 0.1916, 0, 0.3617], ["Si", "1a", 0.6711, 0, 0.7271], ["Si", "1b", 0.326, 0.5, 0.8661], ["Si", "1b", 0.8141, 0.5, 0.2172]], "relaxed_in": "r²SCAN", "starting_structure": "a guess, made by putting other elements into another crystal's structure, and relaxing or resizing it with learned potentials"}, "values": {"filled_shells": {"Ir 5d": {"electrons_per_atom": 8.1, "centre_eV": -3.5, "lower_mark_eV": -6.5, "upper_mark_eV": -1.1}, "Pd 4d": {"electrons_per_atom": 9.2, "centre_eV": -4.2, "lower_mark_eV": -6.4, "upper_mark_eV": -2.1}, "Si 3p": {"electrons_per_atom": 2.7, "centre_eV": -4.53, "lower_mark_eV": -8.4, "upper_mark_eV": -1.2}}, "states_at_the_fermi_level_per_eV_per_atom": 0.19, "mean_states_per_eV_per_atom_in_ranges_from_the_fermi_level": {"−1.5 to 0 eV": 0.51, "−0.3 to 0 eV": 0.25, "0 to 0.3 eV": 0.16, "0 to 1.5 eV": 0.19}, "shares_at_the_fermi_level_percent": {"Ir 5d": 49, "Si 3p": 33, "Pd 4d": 4, "the rest": 13}, "states_at_the_fermi_level_per_eV_per_atom_of_its_element": {"Ir 5d": 0.26, "Pd 4d": 0.067, "Si 3p": 0.13}}, "ground_state": {"method": "r²SCAN", "program": "our DFT code", "energy_above_hull_meV_per_atom": 0, "magnetic_order": "none"}, "notes_on_the_results": {"notes": ["Within 1.5 eV of the Fermi level the density of states, per eV and atom and averaged over about 0.1 eV, is highest (0.81) at the lower end of that range. Within 1.5 eV of the Fermi level it is lowest (0.14) at +0.60 eV."]}, "run_times": {"this_property": ["Our DFT code, r²SCAN single point with density of states (8 atoms, 462 k-points, 2,508-point k-mesh for the density of states): 50 s on 16 vCPUs (AMD EPYC)."]}}